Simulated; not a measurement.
{"reaction": "SiCl(CH3)3 + CH3 → SiCl(CH2)(CH3)2 + CH4", "what": "Abstraction in the gas: CH3 takes H from C.", "about": "One reaction of two uncharged molecules in the gas. The first is a precursor for atomic layer or chemical vapour deposition, a fragment of one or the product of its earlier exchanges, and the other a co-reactant, etchant, by-product or radical that it may meet. Such reactions run where doses overlap, and are only analogues of those on a surface. The reaction was listed by rule, so the same pair may react faster in another way, and its molecules may never have been made. Each is taken as a monomer, though some, such as BH3 and many of Al's, dimerise. Formulas show which atoms are joined, and no multiple bonds.", "method": {"program": "PySCF 2.15.1, in Gaussian basis sets with density fitting. Elements beyond Kr have scalar-relativistic core potentials, and lighter ones no relativity.", "search": "The learned potential OrbMol-v2 searched each molecule's shapes, conformers and spins. It sought the path from random guesses with the bonds half made, and by drawing the free molecules together, and followed each saddle down on both sides. Isomers of one complex are taken to interconvert freely.", "structures": "The lowest few forms of each molecule and the lowest path's saddles were relaxed in ωB97X-D3(BJ), in def2-TZVP with def2-SVP on C and H. So were that path's intermediates, and the reactants' complex and the deepest one where the potential binds them by over 34 kJ/mol, in one whole spin. That functional also gave the harmonic vibrations (by finite differences), the dipoles, the Mayer bond orders and the Hirshfeld charges, whose free atoms are spherical, spin-restricted Hartree–Fock ones.", "energies": "Single points on those structures in def2-TZVPD, with no counterpoise correction. ωB97M-V is the main method, and each molecule has the spin that is lowest in it. Open shells are unrestricted, and so is a singlet saddle, pair's complex or molecule with a partly filled d shell, where ωB97X-D3(BJ) finds that lower. Those states were tested for stability only in that functional, from which the others start. The d⁰ molecules of Cr, Ru and Os were tested too, unless a doubt says otherwise, but are taken as open shells only where all four functionals prefer that by 8 kJ/mol or more, since exact exchange favours it. Other singlet molecules are restricted and untested. r²SCAN has no exact exchange, and usually puts barriers too low. Spin–orbit coupling is left out, but for the levels of free O, OH and halogen atoms, which are from separate first-order PBE0 runs in our DFT code.", "CCSD(T)": "On restricted Hartree–Fock orbitals with a frozen core, in def2-TZVPP, plus MP2's change on going to def2-QZVPP. It isn't extrapolated to a complete basis. Transition metals' outer s and p shells, and the d shells of Ga to Br and In to I, are correlated in these valence bases with no counterpoise correction, which overbinds their saddles and complexes (by up to 26 kJ/mol, or 39%, in a few tests in MP2).", "thermal_terms": "Ideal gases at 1 bar, of rigid rotors with unscaled harmonic vibrations, each in one conformer. The entropy of modes under about 100 cm⁻¹ is damped by Grimme's formula. All the methods share these terms.", "rates": "Transition-state theory from the free reactants over each saddle, with Eckart's tunnelling. That is in series with their meeting, as hard spheres 5 Å across, and with the products' parting, by detailed balance with such a meeting (or for a single product, with its falling apart at kT/h). They're forward rates, in the limit of high pressure, with any complex in a steady state. An error of 10 kJ/mol changes one eightfold at 300 °C. The shared entropies' error can be tenfold too, and isn't in the spread."}, "known_errors": ["Against measurements on small molecules, ωB97M-V missed three of our five marks. Its reaction enthalpies are off by 7 kJ/mol on average (8%) in 27 cases with no transition metal, which passed, and by 20 (24%) in 14 with one, which missed. Its 16 rates of abstraction are off threefold on average, which passed. Its 12 other rates are off twentyfold, and their changes between like cases by 106%, which missed. The worst are its only two of transition metals: Ti(NMe2)4 with NH3 is ten million times too slow, for no known reason, and Fe(CO)4 with H2, which changes spin, 20,000 times too fast. Its 20 activation energies are off by 7 kJ/mol (42%), which missed. In that order CCSD(T), which lacks that Ti case, is off by 6%, 16%, elevenfold, eightfold and 21%. Four more cases have no calculated rate. Nearly all the rates are of silanes and germanes, and none is of Mo, W, Ru, Rh or Ir, nor of an exchange between centres, a silylation, an addition to an oxo or a transfer of O.", "In 47 random cases with a rate, most of them small, a separate search from other random starts gave one over ten times higher in 1 (2%), by 300,000 times, and over ten times lower in 2.", "DFT refines only the potential's lowest saddle for a stage, unless that fails. "], "molecules": {"SiCl(CH3)3": {"spin": "singlet", "reacting_bonds": ["C–H 1.10 Å, order 0.93"], "charges_e": ["C -0.24"], "dipole_D": 2.32, "symmetry_number": 3}, "CH3": {"spin": "doublet", "dipole_D": 0.0, "symmetry_number": 6}, "SiCl(CH2)(CH3)2": {"spin": "doublet", "dipole_D": 2.28, "symmetry_number": 1}, "CH4": {"spin": "singlet", "reacting_bonds": ["C–H 1.10 Å, order 1.00"], "dipole_D": 0.0, "symmetry_number": 12}}, "reaction_enthalpy_at_298_K_kJ_mol": {"ωB97M-V": -12.4, "PW6B95-D3(BJ)": -15.6, "PBE0-D3(BJ)": -12.9, "r²SCAN-D4": -12.2, "CCSD(T)": -11.7, "range": "3.9 kJ/mol, 30% of their mean size", "signs": "agree"}, "of_which_zero_point_kJ_mol": 3.9, "reaction_entropy_at_298_K_J_mol_K": 8.7, "ωB97M-V_reaction_free_energy_at_1_bar_kJ_mol": {"100 °C": -15.5, "200 °C": -16.0, "300 °C": -16.3, "400 °C": -16.6}, "paths": [{"whole_spin": "doublet", "tries": 276, "path": "The lowest found. A lower one may exist.", "stages": [{"saddle_between": "the reactants' complex and the products' complex, by descents on the potential, whose saddle is like this one", "imaginary_mode_cm-1": "1814i", "enthalpy_over_the_free_reactants_at_298_K_kJ_mol": {"ωB97M-V": 50.9, "PW6B95-D3(BJ)": 40.8, "PBE0-D3(BJ)": 36.1, "r²SCAN-D4": 36.8, "CCSD(T)": 52.6, "range": "16.5 kJ/mol, 38% of their mean size", "signs": "agree"}, "of_which_zero_point_kJ_mol": -2.3, "entropy_at_298_K_J_mol_K": -123.1, "parting": ["C–H 1.32 Å, order 0.51"], "forming": ["C–H 1.37 Å, order 0.52"], "charge_on_the_first_reactants_atoms_e": 0.0, "spin_on_them": 0.49, "structure_Å": "C 0.00 0.00 0.00; H 0.86 0.17 0.67; H -0.47 0.97 -0.22; H 0.38 -0.42 -0.94; Si -1.22 -1.16 0.79; C -0.53 -2.84 1.12; H 0.23 -2.89 1.92; H -1.54 -3.54 1.60; H -0.21 -3.41 0.24; C -1.94 -0.44 2.35; H -1.15 -0.29 3.10; H -2.70 -1.10 2.77; H -2.41 0.54 2.15; Cl -2.78 -1.41 -0.56; C -2.60 -4.27 2.08; H -3.46 -3.87 1.53; H -2.62 -4.05 3.16; H -2.36 -5.31 1.85"}]}], "rates": {"°C": [100, 200, 300, 400], "log10_rate_constant_cm3_per_molecule_and_s": {"ωB97M-V": [-19.0, -17.8, -17.0, -16.4], "PW6B95-D3(BJ)": [-17.6, -16.7, -16.1, -15.6], "PBE0-D3(BJ)": [-17.0, -16.2, -15.7, -15.2], "r²SCAN-D4": [-17.1, -16.3, -15.7, -15.3], "CCSD(T)": [-19.2, -18.0, -17.2, -16.5], "range": [2.2, 1.8, 1.5, 1.3]}, "ωB97M-V_log10_chance_per_collision": [-9.7, -8.7, -7.9, -7.3], "ωB97M-V_limited_at_300_°C_by": "a saddle", "ωB97M-V_tunnelling_factor_at_the_highest_saddle": [13.0, 4.3, 2.6, 2.0]}, "run_times": ["search over shapes, conformers and spins, with the learned potential OrbMol-v2, 4 runs (4 to 14 atoms): 9 to 29 s each on 4 vCPUs (AMD EPYC, Intel Xeon).", "ωB97X-D3(BJ) relaxations and vibrations, and single points in four functionals, in PySCF, 2 runs (13 to 14 atoms): 277 to 279 s each on 8 vCPUs (AMD EPYC, Intel Xeon).", "ωB97X-D3(BJ) relaxations and vibrations, and single points in four functionals, in PySCF, 2 runs (4 to 5 atoms): 15 to 17 s each on 4 vCPUs (AMD EPYC).", "search for a reaction's path, with the learned potential OrbMol-v2, 2 runs (18 atoms): 302 to 578 s each on 16 vCPUs (AMD EPYC).", "ωB97X-D3(BJ) saddle search and vibrations, and single points in four functionals, in PySCF (18 atoms): 809 s on 8 vCPUs (AMD EPYC).", "CCSD(T) in a triple-zeta basis, and MP2 in that and a quadruple-zeta one, in PySCF (18 atoms): 6,667 s on 32 vCPUs (Intel Xeon).", "CCSD(T) in a triple-zeta basis, and MP2 in that and a quadruple-zeta one, in PySCF, 2 runs (13 to 14 atoms): 504 to 2,726 s each on 16 vCPUs (AMD EPYC).", "CCSD(T) in a triple-zeta basis, and MP2 in that and a quadruple-zeta one, in PySCF, 2 runs (4 to 5 atoms): 7 to 11 s each on 4 vCPUs (AMD EPYC)."]}